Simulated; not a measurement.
{"reaction": "MoOCl3 + BH3 → MoH(O)Cl2 + BH2Cl", "what": "Exchange of ligands in the gas: Cl on Mo changes places with H on the B of BH3.", "about": "One reaction of two uncharged molecules in the gas. The first is a precursor for atomic layer or chemical vapour deposition, a fragment of one or the product of its earlier exchanges, and the other a co-reactant, etchant, by-product or radical that it may meet. Such reactions run where doses overlap, and are only analogues of those on a surface. The reaction was listed by rule, so the same pair may react faster in another way, and its molecules may never have been made. Each is taken as a monomer, though some, such as BH3 and many of Al's, dimerise. Formulas show which atoms are joined, and no multiple bonds.", "method": {"program": "PySCF 2.15.1, in Gaussian basis sets with density fitting. Elements beyond Kr have scalar-relativistic core potentials, and lighter ones no relativity.", "search": "The learned potential OrbMol-v2 searched each molecule's shapes, conformers and spins. It sought the path from random guesses with the bonds half made, and by drawing the free molecules together, and followed each saddle down on both sides. Isomers of one complex are taken to interconvert freely.", "structures": "The lowest few forms of each molecule and the lowest path's saddles were relaxed in ωB97X-D3(BJ), in def2-TZVP with def2-SVP on C and H. So were that path's intermediates, and the reactants' complex and the deepest one where the potential binds them by over 34 kJ/mol, in one whole spin. That functional also gave the harmonic vibrations (by finite differences), the dipoles, the Mayer bond orders and the Hirshfeld charges, whose free atoms are spherical, spin-restricted Hartree–Fock ones.", "energies": "Single points on those structures in def2-TZVPD, with no counterpoise correction. ωB97M-V is the main method, and each molecule has the spin that is lowest in it. Open shells are unrestricted, and so is a singlet saddle, pair's complex or molecule with a partly filled d shell, where ωB97X-D3(BJ) finds that lower. Those states were tested for stability only in that functional, from which the others start. The d⁰ molecules of Cr, Ru and Os were tested too, unless a doubt says otherwise, but are taken as open shells only where all four functionals prefer that by 8 kJ/mol or more, since exact exchange favours it. Other singlet molecules are restricted and untested. r²SCAN has no exact exchange, and usually puts barriers too low. Spin–orbit coupling is left out, but for the levels of free O, OH and halogen atoms, which are from separate first-order PBE0 runs in our DFT code.", "CCSD(T)": "On restricted Hartree–Fock orbitals with a frozen core, in def2-TZVPP, plus MP2's change on going to def2-QZVPP. It isn't extrapolated to a complete basis. Transition metals' outer s and p shells, and the d shells of Ga to Br and In to I, are correlated in these valence bases with no counterpoise correction, which overbinds their saddles and complexes (by up to 26 kJ/mol, or 39%, in a few tests in MP2).", "thermal_terms": "Ideal gases at 1 bar, of rigid rotors with unscaled harmonic vibrations, each in one conformer. The entropy of modes under about 100 cm⁻¹ is damped by Grimme's formula. All the methods share these terms.", "rates": "Transition-state theory from the free reactants over each saddle, with Eckart's tunnelling. That is in series with their meeting, as hard spheres 5 Å across, and with the products' parting, by detailed balance with such a meeting (or for a single product, with its falling apart at kT/h). They're forward rates, in the limit of high pressure, with any complex in a steady state. An error of 10 kJ/mol changes one eightfold at 300 °C. The shared entropies' error can be tenfold too, and isn't in the spread."}, "known_errors": ["Against measurements on small molecules, ωB97M-V missed three of our five marks. Its reaction enthalpies are off by 7 kJ/mol on average (8%) in 27 cases with no transition metal, which passed, and by 20 (24%) in 14 with one, which missed. Its 16 rates of abstraction are off threefold on average, which passed. Its 12 other rates are off twentyfold, and their changes between like cases by 106%, which missed. The worst are its only two of transition metals: Ti(NMe2)4 with NH3 is ten million times too slow, for no known reason, and Fe(CO)4 with H2, which changes spin, 20,000 times too fast. Its 20 activation energies are off by 7 kJ/mol (42%), which missed. In that order CCSD(T), which lacks that Ti case, is off by 6%, 16%, elevenfold, eightfold and 21%. Four more cases have no calculated rate. Nearly all the rates are of silanes and germanes, and none is of Mo, W, Ru, Rh or Ir, nor of an exchange between centres, a silylation, an addition to an oxo or a transfer of O.", "In 47 random cases with a rate, most of them small, a separate search from other random starts gave one over ten times higher in 1 (2%), by 300,000 times, and over ten times lower in 2.", "DFT refines only the potential's lowest saddle for a stage, unless that fails. "], "molecules": {"MoOCl3": {"spin": "doublet", "reacting_bonds": ["Mo–Cl 2.24 Å, order 1.09"], "charges_e": ["Mo +0.76"], "dipole_D": 0.93, "symmetry_number": 1}, "BH3": {"spin": "singlet", "reacting_bonds": ["B–H 1.20 Å, order 0.98"], "charges_e": ["B +0.18"], "dipole_D": 0.0, "symmetry_number": 6}, "MoH(O)Cl2": {"spin": "doublet", "reacting_bonds": ["Mo–H 1.66 Å, order 0.95"], "charges_e": ["Mo +0.72"], "dipole_D": 0.4, "symmetry_number": 1}, "BH2Cl": {"spin": "singlet", "reacting_bonds": ["B–Cl 1.74 Å, order 1.32"], "charges_e": ["B +0.17"], "dipole_D": 0.64, "symmetry_number": 2}}, "reaction_enthalpy_at_298_K_kJ_mol": {"ωB97M-V": -18.0, "PW6B95-D3(BJ)": -10.5, "PBE0-D3(BJ)": -12.6, "r²SCAN-D4": -4.8, "CCSD(T)": -13.6, "range": "13.2 kJ/mol, 111% of their mean size", "signs": "agree"}, "of_which_zero_point_kJ_mol": 2.3, "reaction_entropy_at_298_K_J_mol_K": 12.8, "ωB97M-V_reaction_free_energy_at_1_bar_kJ_mol": {"100 °C": -23.1, "200 °C": -24.8, "300 °C": -26.6, "400 °C": -28.4}, "paths": [{"whole_spin": "doublet", "tries": 192, "path": "The lowest found. A lower one may exist.", "stages": [{"no_barrier": "On the potential the free reactants can fall together into an intermediate with both the old and the new bonds with no barrier. ωB97X-D3(BJ) single points at 18 places on that approach, from +6 to -115 kJ/mol over those molecules in their lowest spins, show none over 4 kJ/mol, though one between two of them wouldn't show, and that functional and basis tend to bind more than ωB97M-V does."}, {"saddle_between": "an intermediate with both the old and the new bonds and the products' complex, by descents in DFT", "imaginary_mode_cm-1": "95i", "enthalpy_over_the_free_reactants_at_298_K_kJ_mol": {"ωB97M-V": -64.6, "PW6B95-D3(BJ)": -73.7, "PBE0-D3(BJ)": -83.8, "r²SCAN-D4": -76.3, "CCSD(T)": -66.0, "range": "19.2 kJ/mol, 26% of their mean size", "signs": "agree"}, "of_which_zero_point_kJ_mol": 16.6, "entropy_at_298_K_J_mol_K": -169.7, "parting": ["Mo–Cl 3.06 Å, order 0.15", "B–H 1.32 Å, order 0.57"], "forming": ["Mo–H 1.86 Å, order 0.37", "B–Cl 1.81 Å, order 1.11"], "other_bonds_between_the_two": ["Mo–B 2.30 Å, order 0.47", "Mo–H 1.94 Å, order 0.31"], "charge_on_the_first_reactants_atoms_e": 0.09, "spin_on_them": 0.97, "structure_Å": "Mo 0.00 0.00 0.00; Cl 0.60 -1.76 -1.29; Cl -2.18 0.02 -0.54; Cl 1.87 0.69 2.33; O 0.65 1.36 -0.63; B 0.35 -0.30 2.26; H 0.54 -1.23 1.39; H -0.09 -0.75 3.27; H -0.63 0.39 1.71"}], "lowest_complexes_found": [{"what": "an intermediate with both the old and the new bonds", "enthalpy_over_the_free_reactants_at_298_K_kJ_mol": {"ωB97M-V": -98.2, "PW6B95-D3(BJ)": -104.0, "PBE0-D3(BJ)": -112.5, "r²SCAN-D4": -104.3, "range": "14.3 kJ/mol, 14% of their mean size", "signs": "agree"}, "entropy_at_298_K_J_mol_K": -155.6, "parting": ["Mo–Cl 2.39 Å, order 0.65", "B–H 1.31 Å, order 0.55"], "forming": ["Mo–H 1.85 Å, order 0.40", "B–Cl 1.93 Å, order 0.74"], "other_bonds_between_the_two": ["Mo–B 2.56 Å, order 0.26"], "charge_on_the_first_reactants_atoms_e": 0.15, "spin_on_them": 0.98}, {"what": "the reactants' complex", "enthalpy_over_the_free_reactants_at_298_K_kJ_mol": {"ωB97M-V": -68.6, "PW6B95-D3(BJ)": -84.0, "PBE0-D3(BJ)": -88.7, "r²SCAN-D4": -89.3, "range": "20.7 kJ/mol, 25% of their mean size", "signs": "agree"}, "entropy_at_298_K_J_mol_K": -154.2, "parting": ["Mo–Cl 2.23 Å, order 1.15", "B–H 1.31 Å, order 0.57"], "forming": ["Mo–H 1.92 Å, order 0.37", "B–Cl 3.62 Å, order 0.00"], "other_bonds_between_the_two": ["Mo–B 2.40 Å, order 0.24", "O–B 1.57 Å, order 0.66"], "charge_on_the_first_reactants_atoms_e": 0.15, "spin_on_them": 0.99}]}], "rates": {"°C": [100, 200, 300, 400], "log10_rate_constant_cm3_per_molecule_and_s": {"ωB97M-V": [-9.2, -9.2, -9.4, -9.9], "PW6B95-D3(BJ)": [-9.2, -9.2, -9.2, -9.4], "PBE0-D3(BJ)": [-9.2, -9.2, -9.1, -9.2], "r²SCAN-D4": [-9.2, -9.2, -9.2, -9.3], "CCSD(T)": [-9.2, -9.2, -9.3, -9.8], "range": [0.0, 0.0, 0.3, 0.7]}, "ωB97M-V_log10_chance_per_collision": [0.0, 0.0, -0.3, -0.8], "ωB97M-V_limited_at_300_°C_by": "the reactants' meeting, so this is only a ceiling, and the need to line up can make the real rate far lower", "ωB97M-V_tunnelling_factor_at_the_highest_saddle": [1.0, 1.0, 1.0, 1.0]}, "doubts": ["Some of these results are doubtful; see the notes after them."], "notes_on_the_results": {"doubts": ["Its highest saddle lies below the free reactants in electronic energy, where transition-state theory overstates the rate."]}, "run_times": ["search over shapes, conformers and spins, with the learned potential OrbMol-v2, 4 runs (4 to 5 atoms): 12 to 16 s each on 4 vCPUs (AMD EPYC).", "ωB97X-D3(BJ) relaxations and vibrations, and single points in four functionals, in PySCF, 2 runs (5 atoms): 481 to 859 s each on 16 vCPUs (AMD EPYC).", "ωB97X-D3(BJ) relaxations and vibrations, and single points in four functionals, in PySCF, 2 runs (4 atoms): 14 to 18 s each on 4 vCPUs (AMD EPYC).", "search for a reaction's path, with the learned potential OrbMol-v2, 2 runs (9 atoms): 187 to 284 s each on 16 vCPUs (AMD EPYC).", "ωB97X-D3(BJ) single points along a path, in PySCF (9 atoms): 951 s on 8 vCPUs (AMD EPYC).", "ωB97X-D3(BJ) saddle search and vibrations, and single points in four functionals, in PySCF (9 atoms): 1,913 s on 8 vCPUs (AMD EPYC).", "ωB97X-D3(BJ) relaxation of a complex, its vibrations, and single points in four functionals, in PySCF, 2 runs (9 atoms): 922 to 1,065 s each on 8 vCPUs (AMD EPYC, Intel Xeon).", "CCSD(T) in a triple-zeta basis, and MP2 in that and a quadruple-zeta one, in PySCF, 2 runs (5 to 9 atoms): 1,049 to 6,198 s each on 16 vCPUs (AMD EPYC).", "CCSD(T) in a triple-zeta basis, and MP2 in that and a quadruple-zeta one, in PySCF, 2 runs (4 atoms): 5 to 42 s each on 4 vCPUs (AMD EPYC).", "CCSD(T) in a triple-zeta basis, and MP2 in that and a quadruple-zeta one, in PySCF (5 atoms): 585 s on 8 vCPUs (AMD EPYC)."]}